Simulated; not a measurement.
{"formula": "Sr7CaPt2O12", "space_group": "R32", "property": "elastic stiffness", "method": {"name": "r²SCAN, from the stresses under strains of about 1% with the atoms relaxed, at 0 K", "program": "dft", "known_error": "In our tests of r²SCAN on semiconductors and insulators without moments, the bulk modulus was typically 6% from the measured one (167 crystals), and the shear modulus 4%, mostly too high (57)."}, "notes": ["The constants are the independent ones, in Voigt's notation, with x along a and y in the plane of a and b.", "The first three moduli are a polycrystal's, as Hill's means of Reuss's and Voigt's bounds, and they give the sound speeds and the Debye temperature. The hydrostatic bulk modulus is a single crystal's, in the limit of zero pressure. The minimum conductivity is Cahill's estimate of what vibrations alone would carry in the same solid fully disordered, at high temperature, and isn't the crystal's.", "An elastically stable crystal can still have unstable vibrations.", "The values leave out spin–orbit coupling.", "The remaining notes are on the crystal's structure and ground state.", "In our tests on compounds of Rh, Ir, Pd, Pt or Au with oxygen or a halogen, the gap in r²SCAN was typically 30 to 50% narrower than HSE06's, which may itself be too wide."], "structure": {"cell": {"a": 9.743, "c": 11.711}, "sites": [["Sr", "3a", 0, 0, 0], ["Sr", "9d", 0.3672, 0, 0], ["Sr", "9e", 0.635, 0, 0.5], ["Ca", "3b", 0, 0, 0.5], ["Pt", "6c", 0, 0, 0.2536], ["O", "18f", 0.0256, 0.1838, 0.1513], ["O", "18f", 0.0254, 0.8441, 0.6425]], "relaxed_in": "r²SCAN", "starting_structure": "a guess, made by putting other elements into another crystal's structure, and relaxing or resizing it with learned potentials"}, "values": {"bulk_modulus_GPa": 109, "shear_modulus_GPa": 58.9, "young_modulus_GPa": 150, "poisson_ratio": 0.27, "elastically_stable": true, "elastic_constants_GPa": {"C11": 172, "C12": 72.5, "C13": 66.8, "C33": 229, "C44": 64.0, "C14": 7.1}, "density_g_per_cm3": 6.39, "hydrostatic_bulk_modulus_GPa": 108, "bulk_modulus_bounds_GPa": [108, 109], "shear_modulus_bounds_GPa": [57.8, 60.0], "universal_anisotropy_index": 0.21, "bulk_over_shear_modulus": 1.85, "young_moduli_along_x_y_z_GPa": [133, 133, 193], "linear_compressibilities_along_x_y_z_per_TPa": [3.45, 3.45, 2.36], "longitudinal_sound_speed_km_per_s": 5.41, "transverse_sound_speed_km_per_s": 3.03, "mean_sound_speed_km_per_s": 3.38, "debye_temperature_K": 412, "minimum_lattice_thermal_conductivity_W_per_m_K": 1.1}, "ground_state": {"method": "r²SCAN", "program": "dft", "energy_above_hull_meV_per_atom": 2, "magnetic_order": "none"}, "run_times": {"this_property": ["r²SCAN relaxation in a fixed cell for the elastic constants, 5 runs (22 atoms, 54 k-points): from 15 s (3 steps) to 38 s (4 steps) on 16 vCPUs (AMD EPYC), summing to 2.2 min."]}}